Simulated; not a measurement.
{"film": "amorphous In–Zn oxide (In:Zn = 5:1)", "defect": "an oxygen vacancy", "series": "Oxygen vacancies in amorphous In–Zn oxide (In:Zn = 5:1), from site to site", "method": "Plane-wave PAW DFT in our DFT code, at the one k-point (¼, ¼, ¼) and at the film's own fixed lattice. r²SCAN found the structures, with the middle of a smooth cutoff at 330 eV in the searches and then at 540 eV. HSE06, DD-PBE0 and HISS are single points at those structures, at 510 eV. DD-PBE0 has 1/ε∞ = 0.244 of exact exchange, by the film's calculated ε∞, and HISS is a double range-separated hybrid. An even number of electrons was relaxed without spin, and then tested for a lower magnetic state in r²SCAN, but in the hybrids only at saddles with a narrow gap. \"HSE06, relaxed\" is no single point, but has each structure converged again in HSE06. At each charge DFT relaxed starting structures about the site, and for a full shell that stayed there a learned potential proposed more. The lowest form at the site was taken, which needn't be the lowest in the cell. Where hops were searched, it then settled, step by step, into any lower minimum that it reaches with its electrons kept, either over less than 0.2 eV or, if that minimum is no hop away, by a way no higher than its lowest hop. Values are for the settled form unless they say otherwise. A vacancy lies at that O site of the perfect film which is left over when all O are matched to those by the least movement, so it can move while trapped electrons stay on some of the same metals. An ionised one often settles at another site, and its main level then includes that move. Annealing, which wasn't done, would let an ionised one find lower sites and the glass close up further about it, and so raise its levels. A hop moves an O or H by over 1.5 Å to another site, or changes what an H is bonded to. It keeps any trapped electrons at every minimum and saddle on its way, and in r²SCAN has a barrier back of at least 0.15 eV. Its barrier is r²SCAN's highest saddle over the start, with no zero-point energy or correction for images. Where it has several, those within 0.1 eV of that one were tested too, and some lower ones, as where its prefactor is large. Its rate adds the waiting time over any of them that lengthens the wait by a quarter or more in some method. An untested one may still be the slowest. A rate is along that one way, and counts no time in any minimum but the start. A hop's end may fall further. A single hop may be undone, so these aren't the activation energies of diffusion. Climbing-image nudged elastic bands (NEBs) ran towards the likeliest neighbouring minima. A saddle was sought at each hump, and any that converged was relaxed down both sides, until saddles, or NEBs with no hump, joined the two ends, or a few rounds had run. The lowest hops found are given, with each sort of end in turn. Rates are from harmonic transition-state theory with quantum modes and no thermal expansion, times Skodje and Truhlar's tunnelling factor for a parabolic barrier. A prefactor is one saddle's rate divided by exp(−barrier/kT), so it includes the zero-point energy, which the barrier leaves out. Every method's rate has r²SCAN's prefactor, in which any other mode within 15 cm⁻¹ of zero counts as 15. The modes are the whole cell's, at the lower cutoff. Structures and charges are r²SCAN's. In, Ga and Zn count as bonded to O within 2.65, 2.35 and 2.5 Å, and to H within 2.45, 2.2 and 2.25. A bond to O is broken or made if it passes that by 0.15 Å on both sides. Coordinates are in Å from the O, the vacant site, the H or the middle of two H.", "film's_making": "The film is modelled by 7 cubic, periodic and stoichiometric cells of 174 atoms, with no surface and no hydrogen of their own. A learned potential cooled each from a melt, at 30 K/ps from 1,900 to 700 K, at no pressure. Most compositions were cooled more slowly, but those like this one then tend to crystallise. 1 more of this film's cells was dropped for beginning to crystallise. r²SCAN relaxed the cells to zero pressure, though a cube keeps a shear stress of about 1 GPa, and aged them: it put a vacancy (neutral, and +2) or a proton at each O, or a hydride beside each metal atom, relaxed, undid that and relaxed again, and kept any form that was over 0.04 eV lower with no O–O or metal–metal bond. A wider search can still find lower ones. A sputtered or ALD film isn't made so, and its structure may differ.", "known_errors": "At 34 sites r²SCAN's search was repeated with twice the effort and another seed. Of their 50 lowest barriers, 37 stayed within 0.05 eV. The rest moved by a median of 24%, and three several-fold, mostly as the defect began in another form. At the full cutoff and with opposite finite differences, 12 hops' r²SCAN prefactors moved by 0.08 of a decade (root mean square; 20%), but the harmonic approximation itself wasn't tested. Converged again in cells eight times as large, in r²SCAN at the lower cutoff, 61 barriers moved by 0.10 eV (root mean square; 12% of their mean), and most where the defect rearranges the film widely. Nine more had saddles whose filled level lay over r²SCAN's conduction edge or within 0.3 eV of it, and at least four of those ionised. Even with their electrons kept at the defect, the nine fell by 25% on average (17% in HSE06 at those structures), and two by over 75%. At the same structures, 31 r²SCAN barriers differed in VASP by 0.05 eV (root mean square; 6%). Against the RPA at the same structures, 36 barriers of defects with H were on average 12% lower in r²SCAN, and 7 to 8% in HSE06 and DD-PBE0, while HISS's scattered by 12%. For 24 of bare vacancies, the root mean square difference was 5% in HSE06 and DD-PBE0, 10% in r²SCAN and 14% in HISS. ", "lab_check": "We found no measured barrier or rate that is known to be this defect's, so these values are unchecked. Models of films' anneals and transistors' drift that were built on like calculations have missed their tests against measurements.", "cell": {"atoms": "In60 Zn12 O102", "side_Å": 13.26, "film's_density_g/cm³": 6.63}, "site": "cell 7, site 101 (In3), an O that was chosen at random, apart from its cell's others, but its defect then led to a lower form of the cell, in which it needn't be a typical one", "charges": [{"charge": "+2", "start": {"vacant_O_site_in_the_perfect_film,_which_isn't_the_chosen_one": {"its_metals_(and_how_many_O_each_has)": "In at 2.12 Å (6 O), In at 2.18 Å (6 O), In at 2.20 Å (6 O), In at 2.36 Å (6 O)", "Bader_charge_e": -1.31, "electron's_potential_energy_over_the_mean_at_O_eV": 0.4}}, "search": "26 relaxations at neighbouring places, 52 NEBs and 61 saddles", "hops": [{"hop": "the vacancy moves", "saddles_on_the_way": 1, "film's_change": {"furthest_move": "O by 1.92 Å", "move_over_0.5_Å": "7 O and 2 In", "bonds_broken": "3 In–O", "bonds_made": "3 In–O"}, "saddle": {"its_unstable_mode_moves_most": "O", "moving_O's_metals": "In at 2.04 Å (5 O), In at 2.06 Å (5 O), In at 2.10 Å (5 O)", "atoms_within_3.5_Å_of_the_moving_O_xyz": "O 0.00 0.00 0.00; In 1.55 -1.27 -0.37; In -1.46 0.71 1.27; In -0.40 1.12 -1.73; O -1.70 2.08 -0.43; O 1.14 -0.67 -2.38; O -2.60 -1.12 0.90; O 2.98 -0.25 0.66; O 0.85 -2.75 1.20; In -1.24 -2.67 1.26; O -0.29 1.24 2.95", "imaginary_wavenumber_cm⁻¹": 62}, "end": {"metals_about_the_emptied_site": "In4"}, "end_over_the_start_eV": {"r²SCAN": 0.22, "HSE06": 0.13, "DD-PBE0": 0.14, "HISS": -0.05, "HSE06, relaxed": 0.14}, "barrier_eV": {"r²SCAN": 0.42, "HSE06": 0.29, "DD-PBE0": 0.29, "HISS": 0.09, "HSE06, relaxed": 0.3}, "barrier's_range_across_methods": {"eV": 0.33, "percent_of_their_mean": 119}, "zero-point_change_eV": 0.05, "rates": {"100 °C": {"prefactor_THz": 0.58, "log10_of_the_rate_per_second": {"r²SCAN": 6.1, "HSE06": 7.9, "DD-PBE0": 7.8, "HISS": 10.6, "HSE06, relaxed": 7.8}, "range_in_decades": 4.4}, "250 °C": {"prefactor_THz": 0.76, "log10_of_the_rate_per_second": {"r²SCAN": 7.9, "HSE06": 9.1, "DD-PBE0": 9.1, "HSE06, relaxed": 9.0}, "range_in_decades": 1.3}, "400 °C": {"prefactor_THz": 0.85, "log10_of_the_rate_per_second": {"r²SCAN": 8.8, "HSE06": 9.8, "DD-PBE0": 9.7, "HSE06, relaxed": 9.7}, "range_in_decades": 1.0}}, "notes": ["No rate is given where the highest saddle counted, with its zero-point energy, is under 2kT, or where it would pass kT/h, as the theory then fails."]}, {"hop": "the vacancy moves", "saddles_on_the_way": 1, "film's_change": {"furthest_move": "O by 1.95 Å", "move_over_0.5_Å": "4 O", "bonds_broken": "4 In–O", "bonds_made": "4 In–O"}, "saddle": {"its_unstable_mode_moves_most": "O", "moving_O's_metals": "In at 1.99 Å (5 O), In at 2.01 Å (5 O)", "atoms_within_3.5_Å_of_the_moving_O_xyz": "O 0.00 0.00 0.00; In -1.86 -0.47 -0.51; In 1.68 0.41 -1.01; In 0.02 -2.41 1.50; O 1.95 -1.98 0.72; O 2.64 0.91 0.78; O -1.99 -1.95 1.00; O -2.66 1.15 0.75; In -1.28 2.73 0.82; O 0.42 -1.02 3.00; O 0.71 1.64 -2.83; O 2.11 -1.28 -2.27; In 2.27 -0.09 2.52", "imaginary_wavenumber_cm⁻¹": 121}, "end": {"metals_about_the_emptied_site": "In3"}, "end_over_the_start_eV": {"r²SCAN": 0.36, "HSE06": 0.46, "DD-PBE0": 0.45, "HISS": 0.54, "HSE06, relaxed": 0.46}, "barrier_eV": {"r²SCAN": 0.73, "HSE06": 0.83, "DD-PBE0": 0.83, "HISS": 0.93, "HSE06, relaxed": 0.84}, "barrier's_range_across_methods": {"eV": 0.19, "percent_of_their_mean": 23}, "zero-point_change_eV": -0.03, "rates": {"100 °C": {"prefactor_THz": 16.0, "log10_of_the_rate_per_second": {"r²SCAN": 3.3, "HSE06": 1.9, "DD-PBE0": 2.0, "HISS": 0.7, "HSE06, relaxed": 1.9}, "range_in_decades": 2.6}, "250 °C": {"prefactor_THz": 15.0, "log10_of_the_rate_per_second": {"r²SCAN": 6.1, "HSE06": 5.1, "DD-PBE0": 5.2, "HISS": 4.2, "HSE06, relaxed": 5.1}, "range_in_decades": 1.9}, "400 °C": {"prefactor_THz": 14.0, "log10_of_the_rate_per_second": {"r²SCAN": 7.7, "HSE06": 6.9, "DD-PBE0": 6.9, "HISS": 6.2, "HSE06, relaxed": 6.9}, "range_in_decades": 1.5}}}, {"hop": "the vacancy moves", "saddles_on_the_way": 1, "film's_change": {"furthest_move": "O by 1.77 Å", "move_over_0.5_Å": "6 O and 1 In", "bonds_broken": "3 In–O", "bonds_made": "5 In–O"}, "saddle": {"its_unstable_mode_moves_most": "O", "moving_O's_metals": "In at 2.02 Å (5 O), In at 2.10 Å (5 O)", "atoms_within_3.5_Å_of_the_moving_O_xyz": "O 0.00 0.00 0.00; In 0.82 -0.40 -1.81; In -0.39 1.84 0.93; O -0.65 0.45 2.53; O 0.06 1.58 -2.31; In -2.09 1.23 -1.79; In -2.32 -0.91 1.80; In 2.98 -0.74 0.32; O 1.69 -2.04 1.74; O 2.26 -1.90 -1.18; In 1.29 -0.29 2.95; O -1.78 -2.60 0.75; O -0.59 -1.87 -2.63; O -1.61 2.87 -0.49; O -3.38 0.12 0.17", "imaginary_wavenumber_cm⁻¹": 150}, "end": {"metals_about_the_emptied_site": "In4"}, "end_over_the_start_eV": {"r²SCAN": 0.33, "HSE06": 0.44, "DD-PBE0": 0.44, "HISS": 0.47, "HSE06, relaxed": 0.44}, "barrier_eV": {"r²SCAN": 0.81, "HSE06": 0.98, "DD-PBE0": 0.97, "HISS": 1.15, "HSE06, relaxed": 0.98}, "barrier's_range_across_methods": {"eV": 0.33, "percent_of_their_mean": 34}, "zero-point_change_eV": -0.06, "rates": {"100 °C": {"prefactor_THz": 100.0, "log10_of_the_rate_per_second": {"r²SCAN": 3.0, "HSE06": 0.7, "DD-PBE0": 0.9, "HISS": -1.5, "HSE06, relaxed": 0.7}, "range_in_decades": 4.5}, "250 °C": {"prefactor_THz": 85.0, "log10_of_the_rate_per_second": {"r²SCAN": 6.1, "HSE06": 4.5, "DD-PBE0": 4.6, "HISS": 2.9, "HSE06, relaxed": 4.5}, "range_in_decades": 3.2}, "400 °C": {"prefactor_THz": 79.0, "log10_of_the_rate_per_second": {"r²SCAN": 7.8, "HSE06": 6.5, "DD-PBE0": 6.6, "HISS": 5.3, "HSE06, relaxed": 6.5}, "range_in_decades": 2.5}}}]}, {"charge": "0", "start": {"vacant_O_site_in_the_perfect_film": {"its_metals_(and_how_many_O_each_has)": "In at 2.04 Å (5 O), In at 2.07 Å (5 O), In at 2.09 Å (5 O)", "Bader_charge_e": -1.29, "electron's_potential_energy_over_the_mean_at_O_eV": -0.31}, "trapped_electrons": {"in_a_bond_whose_level_is_mixed_with_r²SCAN's_highest_valence_state,_or_lies_under_it": "In with 4 O (and gains 0.37 e), In with 3 O (and gains 0.71 e)", "closest_of_those_metals": "In–In at 2.88 Å, against 3.60 in the perfect film"}}, "search": "13 relaxations at neighbouring places, 17 NEBs and 18 saddles", "ionising": "It can give electrons to the conduction band. In r²SCAN the lowest such way found has its top 0.36 eV over the start. That is only an upper bound, and has no rate, since the band lies well over its true edge at this k-point. That way is lower than any hop that was found at this charge, so in r²SCAN it would probably ionise first.", "hops": [{"hop": "the vacancy moves", "saddles_on_the_way": 3, "film's_change": {"furthest_move": "O by 3.17 Å", "move_over_0.5_Å": "4 O and 1 In", "bonds_broken": "4 In–O", "bonds_made": "6 In–O"}, "saddle": {"its_unstable_mode_moves_most": "O", "moving_O's_metals": "In at 2.04 Å (4 O), In at 2.21 Å (5 O), In at 2.24 Å (5 O)", "atoms_within_3.5_Å_of_the_moving_O_xyz": "O 0.00 0.00 0.00; In 2.00 0.12 0.36; In -0.62 -0.50 -2.07; In -1.10 -1.41 1.36; O -1.32 -2.25 -0.69; In 0.31 2.63 -1.34; O -3.04 -0.65 0.95; O -2.67 -0.02 -2.01; O 3.07 -1.17 -0.77; O 2.75 1.93 0.83; O -2.48 2.10 1.22", "imaginary_wavenumber_cm⁻¹": 134}, "end": {"trapped_electrons": {"of_the_highest_filled_level": "In with 3 O has 18% (and gains 0.67 e), In with 4 O has 12% (and gains 0.44 e)", "closest_of_those_metals": "In–In at 3.01 Å, against 3.73 in the perfect film"}, "metals_about_the_emptied_site": "In3"}, "end_over_the_start_eV": {"r²SCAN": -0.3, "HSE06": -0.17, "DD-PBE0": -0.18, "HISS": -0.07, "HSE06, relaxed": -0.15}, "barrier_eV": {"r²SCAN": 1.63, "HSE06": 1.95, "DD-PBE0": 2.0, "HISS": 2.46, "HSE06, relaxed": 1.99}, "barrier's_range_across_methods": {"eV": 0.82, "percent_of_their_mean": 41}, "zero-point_change_eV": -0.1, "rates": {"100 °C": {"prefactor_THz": 1900.0, "log10_of_the_rate_per_second": {"DD-PBE0": -11.7}}, "250 °C": {"prefactor_THz": 1500.0, "log10_of_the_rate_per_second": {"DD-PBE0": -4.1}}, "400 °C": {"prefactor_THz": 1300.0, "log10_of_the_rate_per_second": {"DD-PBE0": 0.2}}}, "notes": ["At the saddle, in r²SCAN, HSE06, HISS and relaxed HSE06, the highest filled level lies over the conduction edge or within 0.3 eV of it, so in a larger cell the band may take its electrons.", "Its prefactor is unusually large, as the modes are much softer at the saddle. The harmonic rate may be too high, or another of its saddles may limit it."]}]}], "note_on_the_runs": "A run of rough relaxations has up to four, with the time of all and the steps of the longest.", "run_times": ["rough r²SCAN relaxations of a search, in our DFT code, 7 runs (173 atoms): 58 to 593 s each on 8 vCPUs (AMD EPYC).", "rough r²SCAN bands, with their saddles and descents, in our DFT code, 122 runs (173 atoms): 65 to 4,890 s each on 8 vCPUs (AMD EPYC, Intel Xeon).", "rough r²SCAN relaxations of a search, in our DFT code, 20 runs (173 atoms): 70 to 1,783 s each on 4 vCPUs (AMD EPYC, Intel Xeon).", "rough r²SCAN bands, with their saddles and descents, in our DFT code, 47 runs (173 atoms): 253 to 6,096 s each on 4 vCPUs (AMD EPYC, Intel Xeon).", "r²SCAN saddle search and single point, in our DFT code, 5 runs (173 atoms): 273 to 849 s each on 8 vCPUs (AMD EPYC, Intel Xeon).", "single points in HSE06, DD-PBE0, HISS, with the search for lower states, in our DFT code, 7 runs (173 atoms): 42 to 107 s each on one H100.", "HSE06 saddle search and single point, in our DFT code, 4 runs (173 atoms): 29 to 49 s each on one H100.", "r²SCAN relaxation and single point, in our DFT code, 4 runs (173 atoms): 212 to 471 s each on 8 vCPUs (AMD EPYC, Intel Xeon).", "single points in HSE06, DD-PBE0, HISS, with the search for lower states, in our DFT code (173 atoms): 737 s on 16 vCPUs (AMD EPYC).", "HSE06 relaxation and single point, in our DFT code (173 atoms): 546 s on 16 vCPUs (AMD EPYC).", "the whole cell's rough r²SCAN force constants, by finite differences, in our DFT code, 7 runs (173 atoms): 196 to 299 s each on one H100.", "HSE06 relaxation and single point, in our DFT code, 3 runs (173 atoms): 25 to 31 s each on one H100.", "single points in r²SCAN, HSE06, DD-PBE0, HISS, with the search for lower states, in our DFT code, 3 runs (173 atoms): 45 to 109 s each on one H100."]}